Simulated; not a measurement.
{"property": "how strain changes a point defect's energies", "host": "α-quartz", "formula": "SiO2", "defect": "B on a site of Si paired with P on a site of Si", "symbol": "B_Si–P_Si", "method": "Plane-wave PAW DFT, in a supercell of 144 sites with one k-point away from Γ, Gaussian smearing of 0.01 eV and no symmetry, at 0 K and without vibrations, dispersion or spin–orbit coupling. Each charge starts from its own lowest site, structure and spin, which a search of many sites, rebonded shapes and random moves had found in r²SCAN and HSE06, without strain and with an older build. HSE06 relaxed the atoms to 0.005 eV/Å without strain, and to 0.01 at each strain of the series. DD-r²SCAN, r²SCAN and HSEsol each moved the atoms again, without strain. Each method has its own lattice and elastic constants, and its cutoff's middle is 510 eV in HSE06, 570 eV in DD-r²SCAN, 570 eV in r²SCAN and 570 eV in HSEsol. DD-r²SCAN is a dielectric-dependent global hybrid on r²SCAN, whose 41.7% of exact exchange is the inverse of r²SCAN's optical permittivity. G₀W₀ gives only the slope of the host's gap, on r²SCAN's orbitals and lattice and among 4×4×2 k-points, and warned that its gap or screening isn't converged. Each relaxed cell was searched for lower electronic states, with an open shell's net spin held. A strained one starts from the unstrained structure and magnetic order, so another form may come lower under strain. Dipoles come from the stress less the perfect supercell's, averaged over the defect's own symmetry. Charged formation energies have Kumagai and Oba's correction, with r²SCAN's static permittivity and its slope in the strain. Their dipoles take the band edge's own slope, in place of the program's estimated offset.", "known_error": "Against measurements, and as a share of their mean size, HSE06 missed the volumes of 12 dopants in Si, Ge, GaAs and diamond by 20% on average, the pressure shifts of 16 levels in Si, Ge, GaAs and InP by 19%, and the traceless dipoles of 6 defects in Si and diamond by 26%, with every clear sign right. Most of those levels' shifts are largely the band's own. No other host was checked, and so no oxide or nitride.", "definitions": "Strain and stress are positive in tension. The conventional cell's a lies along x and its b in the plane of x and y, and tensors are listed as xx, yy, zz, yz, xz and xy. The elastic dipole is minus the formation energy's slope in the strain, with the atoms' chemical potentials fixed. The relaxation volume is that energy's slope in the pressure, where 1 Å³ is 6.24 meV/GPa. It's the crystal's change of volume at a fixed number of sites. An atom's listed neighbours are only its nearest, and may leave out bonds that are over about a tenth longer. A charged defect's values depend on where its electrons go, and have the Fermi level tied to the valence band's top unless they name the conduction band. Where a strain splits either edge, dipoles and slopes take its mean, while the series takes the highest valence state and the lowest conduction one. Under biaxial strain the crystal is a film on the named plane with a free face, and under uniaxial stress a bar along the named direction with free sides, both by linear elasticity. Slopes are for the printed orientation under each equivalent plane or direction. The series takes at each sign the one that lowers the energy most, as if the defect could turn. Each charge is oriented and turned by itself, so the difference of two charges' printed slopes needn't be a level's. The values hold only for the printed form and its copies under the host's symmetry. Any form on an unlike site or along an unlike bond wasn't strained, though it can lie close in energy and have slopes of the other sign.", "notes": ["In this host relaxation volumes, and the slopes that follow from them, can depend on the supercell's size. In r²SCAN a larger supercell changed 5 of 14 tested states' relaxation volumes in this host by 12 to 26%.", "A charged state's volume from the pressure series' energies is rough in this host. A level that involves a strongly relaxed state can depend on the cell. ", "By the search it can also take the charge -2, at which it wasn't strained.", "All the methods share a supercell and k-point that needn't have the host's symmetry. Where an unpaired electron has nearly equal orbitals to choose from, that can pick one or turn the dipole.", "DD-r²SCAN has no value for the charge +1, since its spin was shared out differently."], "host_crystal": {"space_group": "P3_221", "a_b_c_Å": {"HSE06": [4.982, 4.982, 5.467], "DD-r²SCAN": [4.904, 4.904, 5.392], "r²SCAN": [4.919, 4.919, 5.416], "HSEsol": [4.932, 4.932, 5.418]}, "volume_per_atom_Å3": {"HSE06": 13.06, "DD-r²SCAN": 12.48, "r²SCAN": 12.61, "HSEsol": 12.68}, "bulk_modulus_GPa": {"HSE06": 32, "DD-r²SCAN": 36, "r²SCAN": 38, "HSEsol": 31}, "elastic_constants_in_HSE06_GPa": {"C11": 87, "C12": -3, "C13": 7, "C14": 20, "C24": -20, "C33": 94, "C44": 55, "C56": 20, "C66": 45}, "band_gap_eV": {"HSE06": 7.7, "DD-r²SCAN": 10.63, "r²SCAN": 6.61, "HSEsol": 7.73}, "gap_under_pressure_meV_per_GPa": {"HSE06": 105.0, "DD-r²SCAN": 129.0, "r²SCAN": 93.1, "HSEsol": 104.0, "G₀W₀": 77.2}, "dipole_to_add_per_unit_charge_for_the_conduction_band_in_HSE06_eV": [3.5, 3.5, 3.0, 0.0, 0.0, 0.0]}, "states": [{"charge": 1, "net_spin_μB": 1, "structure_in_HSE06": {"point_group_within_0.04_Å": "1", "in_words": "One P has 4 O at 1.51 to 1.54 Å, and lies on a site of Si, which in the perfect crystal has 4 neighbours at a mean 1.61 Å. One B has 4 O at 1.39 to 1.52 Å, and lies 0.17 Å from a site of Si, which in the perfect crystal has 4 neighbours at a mean 1.61 Å. The host's other largest moves are O by 0.44 Å, O by 0.43 Å and O by 0.32 Å. The largest moments, in μB, are 0.44 on O and 0.40 on O.", "nearest_atoms_Å": ["P 1.20 -0.06 0.83", "B -1.20 -0.01 -0.83", "O -2.15 -0.26 0.14", "O -1.44 1.11 -1.76", "O -1.10 -1.04 -1.86", "O 0.16 0.27 -0.20", "O 0.87 -1.33 1.63", "O 1.35 1.10 1.82", "O 2.55 -0.34 0.16", "O -3.30 2.99 -1.80", "O -4.04 5.56 -1.87"]}, "Bader_charges_and_volumes_in_HSE06": "P +3.95 e and 2.7 Å³; B +2.47 e and 1.1 Å³; the perfect host's O -1.68 e and 18.2 Å³; the perfect host's Si +3.35 e and 2.7 Å³", "elastic_dipole_eV": {"HSE06": [-7.0, -6.2, -4.2, 0.9, 1.5, 2.3], "r²SCAN": [-6.7, -4.4, -5.4, 0.5, 1.4, 1.1], "HSEsol": [-6.7, -5.5, -3.5, 1.0, 1.8, 2.0]}, "relaxation_volume_Å3": {"HSE06": -29.8, "r²SCAN": -23.2, "HSEsol": -27.8}, "relaxation_volume_with_the_Fermi_level_at_the_conduction_band_Å3": {"HSE06": -12.9, "r²SCAN": -8.3, "HSEsol": -11.1}, "slopes_of_the_formation_energy": {"meV_per_%_of_biaxial_strain": {"(0 0 1)": {"HSE06": 127, "r²SCAN": 99, "HSEsol": 118}}, "meV_per_%_of_strain_under_uniaxial_stress": {"[1 0 0]": {"HSE06": 68, "r²SCAN": 57, "HSEsol": 63}, "[1 1 0]": {"HSE06": 41, "r²SCAN": 27, "HSEsol": 34}, "[0 1 0]": {"HSE06": 73, "r²SCAN": 40, "HSEsol": 59}}}}, {"charge": 0, "net_spin_μB": 0, "structure_in_HSE06": {"point_group_within_0.1_Å": "1", "in_words": "One P has 4 O at 1.45 to 1.57 Å, and lies on a site of Si, which in the perfect crystal has 4 neighbours at a mean 1.61 Å. One B has 3 O at 1.37 to 1.38 Å, and lies 0.59 Å from a site of Si, which in the perfect crystal has 4 neighbours at a mean 1.61 Å.", "nearest_atoms_Å": ["P 0.54 -1.35 -1.13", "B -0.60 1.32 1.13", "O -0.98 2.25 0.20", "O -1.53 0.61 1.86", "O 0.71 1.29 1.51", "O -0.33 -0.35 -0.54", "O -0.26 -2.50 -1.81", "O 1.50 -2.06 -0.11", "O 1.51 -0.80 -2.23"]}, "Bader_charges_and_volumes_in_HSE06": "P +3.91 e and 2.8 Å³; B +2.46 e and 1.3 Å³", "elastic_dipole_eV": {"HSE06": [-3.1, -3.2, -2.8, 3.2, -2.3, -1.6], "DD-r²SCAN": [-3.2, -4.0, -3.2, 3.1, -2.2, -1.0], "r²SCAN": [-3.0, -3.9, -3.0, 3.2, -2.1, -0.8], "HSEsol": [-2.9, -3.6, -3.0, 2.8, -1.9, -1.0]}, "relaxation_volume_Å3": {"HSE06": -15.3, "DD-r²SCAN": -15.4, "r²SCAN": -14.0, "HSEsol": -16.6}, "slopes_of_the_formation_energy": {"meV_per_%_of_biaxial_strain": {"(0 0 1)": {"HSE06": 59, "DD-r²SCAN": 67, "r²SCAN": 62, "HSEsol": 62}}, "meV_per_%_of_strain_under_uniaxial_stress": {"[1 0 0]": {"HSE06": 40, "DD-r²SCAN": 37, "r²SCAN": 32, "HSEsol": 35}, "[1 1 0]": {"HSE06": 30, "DD-r²SCAN": 26, "r²SCAN": 25, "HSEsol": 26}, "[0 1 0]": {"HSE06": 15, "DD-r²SCAN": 23, "r²SCAN": 21, "HSEsol": 22}}}}], "levels": [{"transition": "(+1/0)", "notes": ["These charges' lowest forms are different centres, on unlike sites, along unlike axes or with their parts exchanged. So this level and its shifts hold only if the defect can move from one to the other."], "above_the_valence_band_eV": {"HSE06": 0.67, "r²SCAN": 0.13, "HSEsol": 0.78}, "growth_of_its_distance_from_the_valence_band_meV_per_GPa": {"HSE06": 90, "r²SCAN": 58, "HSEsol": 70}, "growth_of_its_distance_from_the_conduction_band_meV_per_GPa": {"HSE06": 15, "r²SCAN": 35, "HSEsol": 34}}], "agreement_of_the_methods": "Each of the defect's volumes and slopes has 3 to 4 methods. Of the 13 that aren't close to zero, they agree on every sign, and their range is a median 22% of the largest size. They agree on the order of the charges' volumes.", "series_in_HSE06": {"hydrostatic_pressure": {"volume_change_%": [-1.5, 0.0, 1.5], "pressure_GPa": [0.52, 0.0, -0.45], "band_gap_eV": [7.754, 7.702, 7.649], "charge_+1": {"change_in_formation_energy_meV": [-88, 0, 97], "the_same_at_the_conduction_band_meV": [-37, 0, 43], "mean_distance_from_P_to_its_4_nearest_O_Å": [1.528, 1.528, 1.528], "mean_distance_from_B_to_its_4_nearest_O_Å": [1.46, 1.461, 1.463]}, "charge_0": {"change_in_formation_energy_meV": [-47, 0, 45], "mean_distance_from_P_to_its_4_nearest_O_Å": [1.536, 1.536, 1.536], "mean_distance_from_B_to_its_3_nearest_O_Å": [1.372, 1.372, 1.372]}, "(+1/0)_between_different_centres_above_the_valence_band_eV": [0.715, 0.674, 0.623]}, "biaxial_strain_on_(0 0 1)": {"strain_%": [-2.0, -1.0, 0.0, 1.0, 2.0], "stress_GPa": [-1.82, -0.88, 0.0, 0.78, 1.53], "volume_change_per_unit_strain": 1.85, "band_gap_eV": [7.834, 7.768, 7.702, 7.633, 7.55], "rise_of_the_valence_top_beyond_its_mean_slope_meV": [-1, -1, 0, 4, 21], "charge_+1": {"change_in_formation_energy_meV": [-248, -126, 0, 136, 298], "the_same_at_the_conduction_band_meV": [-116, -60, 0, 66, 145], "mean_distance_from_P_to_its_4_nearest_O_Å": [1.527, 1.528, 1.528, 1.528, 1.529], "mean_distance_from_B_to_its_4_nearest_O_Å": [1.458, 1.459, 1.461, 1.463, 1.466]}, "charge_0": {"change_in_formation_energy_meV": [-129, -62, 0, 56, 104], "mean_distance_from_P_to_its_4_nearest_O_Å": [1.536, 1.536, 1.536, 1.536, 1.536], "mean_distance_from_B_to_its_3_nearest_O_Å": [1.372, 1.372, 1.372, 1.372, 1.371]}, "(+1/0)_between_different_centres_above_the_valence_band_eV": [0.793, 0.738, 0.674, 0.595, 0.481]}, "uniaxial_stress_along_[1 0 0]_unless_another_is_named": {"strain_%": [-1.0, 0.0, 1.0], "stress_GPa": [-0.8, 0.0, 0.8], "volume_change_per_unit_strain": 0.89, "band_gap_eV": [7.733, 7.702, 7.657], "rise_of_the_valence_top_beyond_its_mean_slope_meV": [0, 0, 13], "charge_+1": {"direction": ["[0 1 0]", null, "[1 1 0]"], "change_in_formation_energy_meV": [-69, 0, 56], "the_same_at_the_conduction_band_meV": [-39, 0, 11], "mean_distance_from_P_to_its_4_nearest_O_Å": [1.528, 1.528, 1.528], "mean_distance_from_B_to_its_4_nearest_O_Å": [1.46, 1.461, 1.462]}, "charge_0": {"direction": ["[1 0 0]", null, "[0 1 0]"], "change_in_formation_energy_meV": [-39, 0, 10], "mean_distance_from_P_to_its_4_nearest_O_Å": [1.536, 1.536, 1.536], "mean_distance_from_B_to_its_3_nearest_O_Å": [1.371, 1.372, 1.371]}, "(+1/0)_between_different_centres_above_the_valence_band_eV": [0.704, 0.674, 0.628]}}, "run_times": ["HSE06 relaxation and search for lower states of the perfect supercell, in the DFT code (144 atoms): 24 s on one H200.", "HSE06 relaxation and search for lower states, in the DFT code, 2 runs (144 atoms): 1,784 to 2,636 s each on 8 vCPUs (AMD EPYC 9755).", "HSE06 relaxations and searches for lower states under strain of the perfect supercell, in the DFT code, 2 runs (144 atoms): 36 to 37 s each on one H100.", "HSE06 relaxations and searches for lower states under strain of the perfect supercell, in the DFT code, 3 runs (144 atoms): 38 to 68 s each on one H200.", "HSE06 relaxations and searches for lower states under strain, in the DFT code, 2 runs (144 atoms): 7,680 to 10,292 s each on 8 vCPUs (Intel Xeon).", "DD-r²SCAN relaxation and search for lower states of the perfect supercell, in the DFT code (144 atoms): 47 s on one H200.", "DD-r²SCAN relaxation and search for lower states, in the DFT code, 2 runs (144 atoms): 1,189 to 3,047 s each on 16 vCPUs (AMD EPYC, Intel Xeon).", "r²SCAN relaxation and search for lower states of the perfect supercell, in the DFT code (144 atoms): 97 s on 8 vCPUs (AMD EPYC).", "r²SCAN relaxation and search for lower states, in the DFT code, 2 runs (144 atoms): 145 to 290 s each on 8 vCPUs (Intel Xeon).", "HSEsol relaxation and search for lower states of the perfect supercell, in the DFT code (144 atoms): 46 s on one H200.", "HSEsol relaxation and search for lower states, in the DFT code, 2 runs (144 atoms): 39 to 43 s each on one H100."]}